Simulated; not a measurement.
{"formula": "RaRuF6", "space_group": "R-3m", "property": "magnetic ground state among collinear orders", "method": {"name": "r²SCAN", "program": "dft", "known_error": "On insulators without a U in our tests, it told rightly whether a magnet has a net moment or is an antiferromagnet in 124 of 135, missed measured ordered moments by 0.4 μB on average, and gave an order to 9 of 22 that really have none."}, "notes": ["The moments are spins alone, and a site's is that within a sphere whose radius is about 0.4 of its atom's shortest bond. That holds only a third to three quarters of a 4d or 5d ion's spin.", "The values with spin–orbit coupling rest on a further run, with no atom moved and the spins started along c. All the others leave it out.", "Nearly all the compounds of Ra from which the hull is built are copies of like elements' compounds, so a missing competing phase is likelier than usual.", "The magnetic orders were compared without spin–orbit coupling, which is strong on Ru, and can change which is lowest."], "caution": "Some of these results are doubtful; see the notes after them.", "structure": {"cell": {"a": 7.645, "c": 7.303}, "sites": [["Ra", "3a", 0, 0, 0], ["Ru", "3b", 0, 0, 0.5], ["F", "18h", 0.1174, 0.8826, 0.6554]], "relaxed_in": "r²SCAN", "starting_structure": "a guess, made by putting other elements into another crystal's structure, with its cell estimated from like compounds, by learned potentials and a fit to DFT's volumes"}, "values": {"magnetic_order": "antiferromagnetic", "kind_of_order_is_decided_in_this_method": false, "net_moment_μB_per_formula_unit": 0.0, "site_moments_μB": {"Ru": [1.19, -1.19], "F": [0.06, -0.06]}, "with_spin_orbit": {"sizes_of_spin_moments_μB": {"Ru": 1.19}}, "without_it_on_the_same_k_points": {"sizes_of_spin_moments_μB": {"Ru": 1.19}}, "list_of_orders": [{"order": "spins opposed in all of the Ru–Ru pairs at 5.04 Å", "energy_meV_per_magnetic_atom": -0.4}, {"order": "spins opposed in 5/6 of the Ru–Ru pairs at 5.04 Å", "energy_meV_per_magnetic_atom": -0.4}, {"order": "the ground state's order (spins opposed in 2/3 of the Ru–Ru pairs at 5.04 Å)", "energy_meV_per_magnetic_atom": -0.3}, {"order": "spins opposed in half of the Ru–Ru pairs at 5.04 Å", "energy_meV_per_magnetic_atom": -0.3}, {"order": "parallel spins", "energy_meV_per_magnetic_atom": 0}]}, "ground_state": {"method": "r²SCAN", "program": "dft", "energy_above_hull_meV_per_atom": 0}, "notes_on_the_results": {"notes": ["By their coarse meshes of k-points, the list's energies can be several meV off.", "The lowest orders that were compared lie within 1 meV per magnetic atom of each other, so in this method the crystal would order only below about 10 K, if at all, unless other pairs of spins couple more strongly.", "The magnetic order is undecided, since the lowest states are too close to rank with confidence. One of them has a net moment of 2.0 μB per formula unit, and the values are for another. Spins are opposed in 2/3 of the Ru–Ru pairs at 5.04 Å and in 2/3 at 6.57 Å. The spins form alternating (110) layers, 3.8 Å apart.", "This is the lowest state found from seven collinear starts. The list's distances and energies, per Ru, are from rougher runs with fewer k-points, on the structure relaxed from parallel spins. With the full k-points, and relaxed only where that promised a gain, this state lies 0.3 meV per Ru below parallel spins. Relaxing this order promised next to no gain, so its structure is the one to which the parallel start relaxed. The order that is lowest in the list has no final run to set against this one, so the pattern of the opposed spins is in doubt. In the rougher runs, an opposed order at −0.4 meV per Ru has a gap in r²SCAN that is 0.10 eV wider than parallel spins'. The list leaves out further states, from −0.2 up.", "Without a U, the gap in r²SCAN of a compound with moments on an open d shell can be several times too narrow."]}}